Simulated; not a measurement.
{"series": "Slip in fluorite-type CaF2", "what_changes": "the fault or slip", "about": "These values are gathered from the members' own records, and the series may have further members that aren't given here. A pair of members is compared in the methods that have both. The methods disagree on it if two put it in opposite orders, each by more than any stated margin, and it's otherwise too close to tell if one is within that margin. Signs are counted likewise. A percentage is null where the mean size is within the margin. Agreement between methods doesn't show that they're right.", "quantities": [{"quantity": "the highest energy on the straight path, in mJ/m²", "methods_and_checks": ["r²SCAN relaxed a member in the DFT code, with plane waves and PAW, and any other functional is a single point on that structure, scaled to its own volume but for HSE06 and TASK. The energy of slip hasn't been checked against measurements."], "members": [{"member": "slip by 1/2[1 -1 0] on (1 1 0)", "r2SCAN": 1472.0, "HSE06": 1320.0, "PBEsol": 1328.0, "LDA": 1581.0}, {"member": "slip by 1/2[1 -1 0] on (1 1 1)", "note": "On the straight path the crystal came apart at 0.50 of the vector, so the energy there is that of two constrained faces, and no barrier to slip.", "r2SCAN": 978.0, "HSE06": 796.0, "PBEsol": 850.0, "LDA": 1089.0}, {"member": "slip by 1/2[1 -1 0] on (1 1 1), between its closer planes", "note": "Bonds far from the fault changed by up to 0.11 Å (5%), so the crystal is soft or unstable, and the energy depends on the cell's height.", "r2SCAN": 2424.0, "HSE06": 2264.0, "PBEsol": 2227.0, "LDA": 2583.0}, {"member": "slip by 1/2[1 1 0] on (0 0 1)", "r2SCAN": 1177.0, "HSE06": 1108.0, "PBEsol": 1114.0, "LDA": 1291.0}, {"member": "slip by [1 0 0] on (0 0 1)", "r2SCAN": 942.0, "HSE06": 894.0, "PBEsol": 877.0, "LDA": 999.0}], "agreement": {"margin": 5.0, "all methods": {"on_each_member's_sign": {"agree": 5, "disagree": 0}, "on_each_pair's_order": {"agree": 9, "disagree": 1}}, "HSE06 against r2SCAN": {"on_each_member's_sign": {"agree": 5, "disagree": 0}, "on_each_pair's_order": {"agree": 9, "disagree": 1}, "mean_difference": -122.0, "mean_absolute_difference_as_percent_of_the_mean_size": 8.7, "mean_absolute_difference_in_changes_between_members_as_percent_of_their_mean_size": 10.4}, "PBEsol against r2SCAN": {"on_each_member's_sign": {"agree": 5, "disagree": 0}, "on_each_pair's_order": {"agree": 9, "disagree": 1}, "mean_difference": -119.0, "mean_absolute_difference_as_percent_of_the_mean_size": 8.5, "mean_absolute_difference_in_changes_between_members_as_percent_of_their_mean_size": 10.0}, "LDA against r2SCAN": {"on_each_member's_sign": {"agree": 5, "disagree": 0}, "on_each_pair's_order": {"agree": 10, "disagree": 0}, "mean_difference": 110.0, "mean_absolute_difference_as_percent_of_the_mean_size": 7.9, "mean_absolute_difference_in_changes_between_members_as_percent_of_their_mean_size": 6.0}}}]}